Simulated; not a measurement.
{"series": "The 180° wall on (10-10), the zigzag inversion boundary IDB*, in AlN, with Ca in place of Al, with a charge of −1, at (0.333, 0.667, 0) of the non-polar parent's cell", "what_changes": "the cell's width", "about": "These values are gathered from the members' own records, and the series may have further members that aren't given here. A pair of members is compared in the methods that have both. The methods disagree on it if two put it in opposite orders, each by more than any stated margin, and it's otherwise too close to tell if one is within that margin. Signs are counted likewise. A percentage is null where the mean size is within the margin. Agreement between methods doesn't show that they're right.", "quantities": [{"quantity": "the defect's binding energy to the wall, in eV", "methods_and_checks": ["Plane-wave PAW DFT at 0 K in the DFT code. The structures are r²SCAN+rVV10's, and the other methods are single points on those, scaled to their own lattices. No measured binding energy was found. In cells of 1.5 to 2.25 times the area, those of 54 cases in wurtzites changed on average by 7% of their mean size (one more took another form), three in PbTiO₃ by 27% and nine in HfO₂ by 23%."], "members": [{"member": "one defect to 93 Å²", "r²SCAN+rVV10": 0.136, "r²SCAN": 0.127, "PBEsol": 0.147, "LDA": 0.154, "HSE06": 0.138}, {"member": "one defect to 185 Å²", "r²SCAN+rVV10": 0.146, "r²SCAN": 0.136, "PBEsol": 0.156, "LDA": 0.164, "HSE06": 0.148}], "agreement": {"margin": 0.02, "all methods": {"on_each_member's_sign": {"agree": 2, "disagree": 0}, "on_each_pair's_order": {"agree": 0, "disagree": 0, "too_close_to_tell": 1}}, "r²SCAN against r²SCAN+rVV10": {"on_each_member's_sign": {"agree": 2, "disagree": 0}, "on_each_pair's_order": {"agree": 0, "disagree": 0, "too_close_to_tell": 1}, "mean_difference": -0.0095, "mean_absolute_difference_as_percent_of_the_mean_size": 6.7, "mean_absolute_difference_in_changes_between_members_as_percent_of_their_mean_size": null}, "PBEsol against r²SCAN+rVV10": {"on_each_member's_sign": {"agree": 2, "disagree": 0}, "on_each_pair's_order": {"agree": 0, "disagree": 0, "too_close_to_tell": 1}, "mean_difference": 0.0105, "mean_absolute_difference_as_percent_of_the_mean_size": 7.4, "mean_absolute_difference_in_changes_between_members_as_percent_of_their_mean_size": null}, "LDA against r²SCAN+rVV10": {"on_each_member's_sign": {"agree": 2, "disagree": 0}, "on_each_pair's_order": {"agree": 0, "disagree": 0, "too_close_to_tell": 1}, "mean_difference": 0.018, "mean_absolute_difference_as_percent_of_the_mean_size": 12.8, "mean_absolute_difference_in_changes_between_members_as_percent_of_their_mean_size": null}, "HSE06 against r²SCAN+rVV10": {"on_each_member's_sign": {"agree": 2, "disagree": 0}, "on_each_pair's_order": {"agree": 0, "disagree": 0, "too_close_to_tell": 1}, "mean_difference": 0.002, "mean_absolute_difference_as_percent_of_the_mean_size": 1.4, "mean_absolute_difference_in_changes_between_members_as_percent_of_their_mean_size": null}}}, {"quantity": "the barrier of the step through the defect, as the mean of its two directions, less the clean wall's, in eV", "methods_and_checks": ["Plane-wave PAW DFT at 0 K in the DFT code. The structures are r²SCAN+rVV10's, and the other methods are single points on those, scaled to their own lattices. These barriers are for a periodic cell, and none has been checked against a measurement. In AlN eight defects' effects on one changed by 100% of their mean size, on average, in a cell of twice the area. The wall was held flat, so that all the rows of atoms in one plane reverse together. A wall that moves row by row meets lower barriers."], "members": [{"member": "one defect to 93 Å²", "r²SCAN+rVV10": 0.246, "r²SCAN": 0.264, "PBEsol": 0.209, "LDA": 0.182, "HSE06": 0.267}, {"member": "one defect to 185 Å²", "r²SCAN+rVV10": -0.007, "r²SCAN": 0.011, "PBEsol": -0.027, "LDA": -0.063, "HSE06": 0.013}], "agreement": {"margin": 0.02, "all methods": {"on_each_member's_sign": {"agree": 1, "disagree": 0, "too_close_to_tell": 1}, "on_each_pair's_order": {"agree": 1, "disagree": 0}}, "r²SCAN against r²SCAN+rVV10": {"on_each_member's_sign": {"agree": 1, "disagree": 0, "too_close_to_tell": 1}, "on_each_pair's_order": {"agree": 1, "disagree": 0}, "mean_difference": 0.018, "mean_absolute_difference_as_percent_of_the_mean_size": 14.2, "mean_absolute_difference_in_changes_between_members_as_percent_of_their_mean_size": 0.0}, "PBEsol against r²SCAN+rVV10": {"on_each_member's_sign": {"agree": 1, "disagree": 0, "too_close_to_tell": 1}, "on_each_pair's_order": {"agree": 1, "disagree": 0}, "mean_difference": -0.0285, "mean_absolute_difference_as_percent_of_the_mean_size": 22.5, "mean_absolute_difference_in_changes_between_members_as_percent_of_their_mean_size": 6.7}, "LDA against r²SCAN+rVV10": {"on_each_member's_sign": {"agree": 1, "disagree": 0, "too_close_to_tell": 1}, "on_each_pair's_order": {"agree": 1, "disagree": 0}, "mean_difference": -0.06, "mean_absolute_difference_as_percent_of_the_mean_size": 47.4, "mean_absolute_difference_in_changes_between_members_as_percent_of_their_mean_size": 3.2}, "HSE06 against r²SCAN+rVV10": {"on_each_member's_sign": {"agree": 1, "disagree": 0, "too_close_to_tell": 1}, "on_each_pair's_order": {"agree": 1, "disagree": 0}, "mean_difference": 0.0205, "mean_absolute_difference_as_percent_of_the_mean_size": 16.2, "mean_absolute_difference_in_changes_between_members_as_percent_of_their_mean_size": 0.4}}}, {"quantity": "the highest climb to pass the defect, in the harder direction, less the clean wall's barrier, in eV", "methods_and_checks": ["Plane-wave PAW DFT at 0 K in the DFT code. The structures are r²SCAN+rVV10's, and the other methods are single points on those, scaled to their own lattices. These barriers are for a periodic cell, and none has been checked against a measurement. In AlN eight defects' effects on one changed by 100% of their mean size, on average, in a cell of twice the area. The wall was held flat, so that all the rows of atoms in one plane reverse together. A wall that moves row by row meets lower barriers."], "members": [{"member": "one defect to 93 Å²", "r²SCAN+rVV10": 0.406, "r²SCAN": 0.418, "PBEsol": 0.36, "LDA": 0.34, "HSE06": 0.422}, {"member": "one defect to 185 Å²", "r²SCAN+rVV10": 0.158, "r²SCAN": 0.17, "PBEsol": 0.156, "LDA": 0.164, "HSE06": 0.174}], "agreement": {"margin": 0.02, "all methods": {"on_each_member's_sign": {"agree": 2, "disagree": 0}, "on_each_pair's_order": {"agree": 1, "disagree": 0}}, "r²SCAN against r²SCAN+rVV10": {"on_each_member's_sign": {"agree": 2, "disagree": 0}, "on_each_pair's_order": {"agree": 1, "disagree": 0}, "mean_difference": 0.012, "mean_absolute_difference_as_percent_of_the_mean_size": 4.3, "mean_absolute_difference_in_changes_between_members_as_percent_of_their_mean_size": 0.0}, "PBEsol against r²SCAN+rVV10": {"on_each_member's_sign": {"agree": 2, "disagree": 0}, "on_each_pair's_order": {"agree": 1, "disagree": 0}, "mean_difference": -0.024, "mean_absolute_difference_as_percent_of_the_mean_size": 8.5, "mean_absolute_difference_in_changes_between_members_as_percent_of_their_mean_size": 17.7}, "LDA against r²SCAN+rVV10": {"on_each_member's_sign": {"agree": 2, "disagree": 0}, "on_each_pair's_order": {"agree": 1, "disagree": 0}, "mean_difference": -0.03, "mean_absolute_difference_as_percent_of_the_mean_size": 12.8, "mean_absolute_difference_in_changes_between_members_as_percent_of_their_mean_size": 29.0}, "HSE06 against r²SCAN+rVV10": {"on_each_member's_sign": {"agree": 2, "disagree": 0}, "on_each_pair's_order": {"agree": 1, "disagree": 0}, "mean_difference": 0.016, "mean_absolute_difference_as_percent_of_the_mean_size": 5.7, "mean_absolute_difference_in_changes_between_members_as_percent_of_their_mean_size": 0.0}}}]}